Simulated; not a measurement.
{"series": "Adsorption of the compounds MCl4 on chlorinated monoclinic HfO₂(-111), with 2.3 terminal Cl and 6.9 bridging Cl per nm², beyond DFT", "what_changes": "the central atom M", "about": "These values are gathered from the members' own records, and the series may have further members that aren't given here. A pair of members is compared in the methods that have both. The methods disagree on it if two put it in opposite orders, each by more than any stated margin, and it's otherwise too close to tell if one is within that margin. Signs are counted likewise. A percentage is null where the mean size is within the margin. Agreement between methods doesn't show that they're right.", "quantities": [{"quantity": "adsorption energy, in eV", "methods_and_checks": ["Plane-wave PAW DFT, with one adsorbate in a periodic slab's cell. A learned potential proposed the poses, r²SCAN+rVV10 relaxed the best, and the other functionals took its lowest structure, which they relaxed again on metals and left as it was elsewhere, so another form may be lower in them. Each value is for the lowest structure found in which the adsorbate stays whole, counted from the clean slab and the free adsorbate, and is negative for binding. A member that reacted in every start, or in effect in its lowest structure, is missing. Reactions weren't searched for and no barrier was calculated, so a member with no remark on a lower product may be only metastable too. Members can also differ in their cell, as each one's coverage shows, and unlike surfaces in their slab's thickness and in how fully they're ended. The methods beyond DFT are single points on r²SCAN+rVV10's structures. The RPA takes the whole slab and PBEsol's orbitals, and rSE adds renormalised single excitations. A CCSD(T)-corrected value is RPA+rSE's on the slab, or failing that r²SCAN+rVV10's, plus CCSD(T)'s difference from it on a capped cluster."], "members": [{"member": "SiCl4", "note": "0.8 per nm²; no bond to the surface; in r²SCAN+rVV10 its class is unchecked against measurements; in RPA+rSE its class is unchecked against measurements", "RPA+rSE": -0.35, "RPA": -0.3, "r²SCAN+rVV10": -0.36, "rev-vdW-DF2": -0.33, "RPBE-D3": -0.35, "HSE06-D3": -0.52, "ωB97M-V": -0.43}, {"member": "TiCl4", "note": "0.8 per nm²; no bond to the surface; in r²SCAN+rVV10 its class is unchecked against measurements; in RPA+rSE its class is unchecked against measurements", "RPA+rSE": -0.39, "RPA": -0.34, "r²SCAN+rVV10": -0.38, "rev-vdW-DF2": -0.34, "RPBE-D3": -0.39, "HSE06-D3": -0.58, "ωB97M-V": -0.44}, {"member": "HfCl4", "note": "0.8 per nm²; Hf bonded to the surface's Cl at 2.82 Å; in r²SCAN+rVV10 its class is unchecked against measurements; in RPA+rSE its class is unchecked against measurements", "RPA+rSE": -0.59, "RPA": -0.46, "r²SCAN+rVV10": -0.55, "rev-vdW-DF2": -0.44, "RPBE-D3": -0.42, "HSE06-D3": -0.78, "ωB97M-V": -0.63}], "agreement": {"margin": 0.05, "all methods": {"on_each_member's_sign": {"agree": 3, "disagree": 0}, "on_each_pair's_order": {"agree": 1, "disagree": 0, "too_close_to_tell": 2}}, "RPA against RPA+rSE": {"on_each_member's_sign": {"agree": 3, "disagree": 0}, "on_each_pair's_order": {"agree": 2, "disagree": 0, "too_close_to_tell": 1}, "mean_difference": 0.0767, "mean_absolute_difference_as_percent_of_the_mean_size": 17.3, "mean_absolute_difference_in_changes_between_members_as_percent_of_their_mean_size": 33.3}, "r²SCAN+rVV10 against RPA+rSE": {"on_each_member's_sign": {"agree": 3, "disagree": 0}, "on_each_pair's_order": {"agree": 2, "disagree": 0, "too_close_to_tell": 1}, "mean_difference": 0.0133, "mean_absolute_difference_as_percent_of_the_mean_size": 4.5, "mean_absolute_difference_in_changes_between_members_as_percent_of_their_mean_size": 20.8}, "rev-vdW-DF2 against RPA+rSE": {"on_each_member's_sign": {"agree": 3, "disagree": 0}, "on_each_pair's_order": {"agree": 2, "disagree": 0, "too_close_to_tell": 1}, "mean_difference": 0.0733, "mean_absolute_difference_as_percent_of_the_mean_size": 16.5, "mean_absolute_difference_in_changes_between_members_as_percent_of_their_mean_size": 54.2}, "RPBE-D3 against RPA+rSE": {"on_each_member's_sign": {"agree": 3, "disagree": 0}, "on_each_pair's_order": {"agree": 1, "disagree": 0, "too_close_to_tell": 2}, "mean_difference": 0.0567, "mean_absolute_difference_as_percent_of_the_mean_size": 12.8, "mean_absolute_difference_in_changes_between_members_as_percent_of_their_mean_size": 70.8}, "HSE06-D3 against RPA+rSE": {"on_each_member's_sign": {"agree": 3, "disagree": 0}, "on_each_pair's_order": {"agree": 2, "disagree": 0, "too_close_to_tell": 1}, "mean_difference": -0.183, "mean_absolute_difference_as_percent_of_the_mean_size": 41.4, "mean_absolute_difference_in_changes_between_members_as_percent_of_their_mean_size": 8.3}, "ωB97M-V against RPA+rSE": {"on_each_member's_sign": {"agree": 3, "disagree": 0}, "on_each_pair's_order": {"agree": 2, "disagree": 0, "too_close_to_tell": 1}, "mean_difference": -0.0567, "mean_absolute_difference_as_percent_of_the_mean_size": 12.8, "mean_absolute_difference_in_changes_between_members_as_percent_of_their_mean_size": 16.7}}}]}